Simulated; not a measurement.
{"series": "Wet etching by water, helped by NH₃, with 3 further water molecules: Si(GeH₃)–GeH₃, with H or OH on the centre", "what_changes": "the number of OH groups on the centre", "about": "These values are gathered from the members' own records, and the series may have further members that aren't given here. A pair of members is compared in the methods that have both. The methods disagree on it if two put it in opposite orders, each by more than any stated margin, and it's otherwise too close to tell if one is within that margin. Signs are counted likewise. A percentage is null where the mean size is within the margin. Agreement between methods doesn't show that they're right.", "quantities": [{"quantity": "the free-energy barrier at 25 °C, in kJ/mol, as the largest rise from the separate reactants, their complex or an intermediate", "methods_and_checks": ["Each cluster is a free molecule, whose name gives the bond that breaks after a dash, or as atoms 1 and 2 of its SMILES, and one step's rate isn't a film's etch rate. The functionals' values are def2-TZVPD single points by PySCF 2.15.1, in SMD water unless another continuum is named, on B3LYP-D4's structures, which a learned potential proposed, and with B3LYP-D4's vibrations. Any CCSD(T) is Psi4 1.11's DLPNO, with MP2's correction to the basis limit and ωB97M-V's solvation. The separate reactants are the cluster alone, and the etchant with its waters, each at 1 mol/L but for water, which is pure. Every method's barrier is along the path whose top is the lowest found by ωB97M-V, though it may start from a minimum beside that path, and every method's highest free energy is on that same path, which needn't be the lowest by the other methods. These calculations missed their check against measurements. ωB97M-V's barriers are 13 kJ/mol (17%) off on average for molecules in water, and order 49 of 53 clearly different pairs rightly, but its differences are about as far off as the measured ones are large. Against films' etch rates it's 27 kJ/mol (30%) off for Si, Ge and their compounds, and 44 (54%) too low for metals' oxides. It orders only 24 of 35 clear pairs of films rightly, and wrongly makes nitride faster than silica in dilute HF, and Ge slower than Si in H₂O₂.", "Water's own path also runs in such a bath, so a barrier above water's doesn't mean that this etchant slows the step."], "members": [{"member": "SiH₂(GeH₃)–GeH₃", "note": "Direct.", "ωB97M-V": 78.0, "PBE0-D3(BJ)": 74.2, "r²SCAN-D4": 71.6, "LC-ωPBE-D3(BJ)": 80.8, "ωB97M-V in C-PCM": 78.3}, {"member": "SiH(GeH₃)(OH)–GeH₃", "note": "Associative.", "ωB97M-V": 49.8, "PBE0-D3(BJ)": 45.3, "r²SCAN-D4": 38.7, "LC-ωPBE-D3(BJ)": 54.8, "ωB97M-V in C-PCM": 47.9}, {"member": "Si(GeH₃)(OH)₂–GeH₃", "note": "Associative.", "ωB97M-V": 57.1, "PBE0-D3(BJ)": 57.2, "r²SCAN-D4": 53.1, "LC-ωPBE-D3(BJ)": 58.4, "ωB97M-V in C-PCM": 59.2}], "agreement": {"margin": 4.0, "all methods": {"on_each_member's_sign": {"agree": 3, "disagree": 0}, "on_each_pair's_order": {"agree": 2, "disagree": 0, "too_close_to_tell": 1}}, "PBE0-D3(BJ) against ωB97M-V": {"on_each_member's_sign": {"agree": 3, "disagree": 0}, "on_each_pair's_order": {"agree": 3, "disagree": 0}, "mean_difference": -2.73, "mean_absolute_difference_as_percent_of_the_mean_size": 4.5, "mean_absolute_difference_in_changes_between_members_as_percent_of_their_mean_size": 16.3}, "r²SCAN-D4 against ωB97M-V": {"on_each_member's_sign": {"agree": 3, "disagree": 0}, "on_each_pair's_order": {"agree": 3, "disagree": 0}, "mean_difference": -7.17, "mean_absolute_difference_as_percent_of_the_mean_size": 11.6, "mean_absolute_difference_in_changes_between_members_as_percent_of_their_mean_size": 25.2}, "LC-ωPBE-D3(BJ) against ωB97M-V": {"on_each_member's_sign": {"agree": 3, "disagree": 0}, "on_each_pair's_order": {"agree": 2, "disagree": 0, "too_close_to_tell": 1}, "mean_difference": 3.03, "mean_absolute_difference_as_percent_of_the_mean_size": 4.9, "mean_absolute_difference_in_changes_between_members_as_percent_of_their_mean_size": 13.1}, "ωB97M-V in C-PCM against ωB97M-V": {"on_each_member's_sign": {"agree": 3, "disagree": 0}, "on_each_pair's_order": {"agree": 3, "disagree": 0}, "mean_difference": 0.167, "mean_absolute_difference_as_percent_of_the_mean_size": 2.3, "mean_absolute_difference_in_changes_between_members_as_percent_of_their_mean_size": 14.2}}}, {"quantity": "the path's highest free energy above the separate reactants at 25 °C, in kJ/mol", "methods_and_checks": ["Each cluster is a free molecule, whose name gives the bond that breaks after a dash, or as atoms 1 and 2 of its SMILES, and one step's rate isn't a film's etch rate. The functionals' values are def2-TZVPD single points by PySCF 2.15.1, in SMD water unless another continuum is named, on B3LYP-D4's structures, which a learned potential proposed, and with B3LYP-D4's vibrations. Any CCSD(T) is Psi4 1.11's DLPNO, with MP2's correction to the basis limit and ωB97M-V's solvation. The separate reactants are the cluster alone, and the etchant with its waters, each at 1 mol/L but for water, which is pure. Every method's barrier is along the path whose top is the lowest found by ωB97M-V, though it may start from a minimum beside that path, and every method's highest free energy is on that same path, which needn't be the lowest by the other methods. These calculations missed their check against measurements. ωB97M-V's barriers are 13 kJ/mol (17%) off on average for molecules in water, and order 49 of 53 clearly different pairs rightly, but its differences are about as far off as the measured ones are large. Against films' etch rates it's 27 kJ/mol (30%) off for Si, Ge and their compounds, and 44 (54%) too low for metals' oxides. It orders only 24 of 35 clear pairs of films rightly, and wrongly makes nitride faster than silica in dilute HF, and Ge slower than Si in H₂O₂.", "Water's own path also runs in such a bath, so a barrier above water's doesn't mean that this etchant slows the step."], "members": [{"member": "SiH₂(GeH₃)–GeH₃", "ωB97M-V": 78.0, "PBE0-D3(BJ)": 74.2, "r²SCAN-D4": 71.6, "LC-ωPBE-D3(BJ)": 80.8, "ωB97M-V in C-PCM": 78.3}, {"member": "SiH(GeH₃)(OH)–GeH₃", "ωB97M-V": 49.8, "PBE0-D3(BJ)": 45.3, "r²SCAN-D4": 38.7, "LC-ωPBE-D3(BJ)": 54.8, "ωB97M-V in C-PCM": 47.9}, {"member": "Si(GeH₃)(OH)₂–GeH₃", "ωB97M-V": 57.1, "PBE0-D3(BJ)": 57.2, "r²SCAN-D4": 51.7, "LC-ωPBE-D3(BJ)": 58.4, "ωB97M-V in C-PCM": 59.2}], "agreement": {"margin": 4.0, "all methods": {"on_each_member's_sign": {"agree": 3, "disagree": 0}, "on_each_pair's_order": {"agree": 2, "disagree": 0, "too_close_to_tell": 1}}, "PBE0-D3(BJ) against ωB97M-V": {"on_each_member's_sign": {"agree": 3, "disagree": 0}, "on_each_pair's_order": {"agree": 3, "disagree": 0}, "mean_difference": -2.73, "mean_absolute_difference_as_percent_of_the_mean_size": 4.5, "mean_absolute_difference_in_changes_between_members_as_percent_of_their_mean_size": 16.3}, "r²SCAN-D4 against ωB97M-V": {"on_each_member's_sign": {"agree": 3, "disagree": 0}, "on_each_pair's_order": {"agree": 3, "disagree": 0}, "mean_difference": -7.63, "mean_absolute_difference_as_percent_of_the_mean_size": 12.4, "mean_absolute_difference_in_changes_between_members_as_percent_of_their_mean_size": 20.2}, "LC-ωPBE-D3(BJ) against ωB97M-V": {"on_each_member's_sign": {"agree": 3, "disagree": 0}, "on_each_pair's_order": {"agree": 2, "disagree": 0, "too_close_to_tell": 1}, "mean_difference": 3.03, "mean_absolute_difference_as_percent_of_the_mean_size": 4.9, "mean_absolute_difference_in_changes_between_members_as_percent_of_their_mean_size": 13.1}, "ωB97M-V in C-PCM against ωB97M-V": {"on_each_member's_sign": {"agree": 3, "disagree": 0}, "on_each_pair's_order": {"agree": 3, "disagree": 0}, "mean_difference": 0.167, "mean_absolute_difference_as_percent_of_the_mean_size": 2.3, "mean_absolute_difference_in_changes_between_members_as_percent_of_their_mean_size": 14.2}}}]}